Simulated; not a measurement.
{"series": "Core-level shifts of the host's atoms around a guest on a site of Si next to P on a site of Si in α-quartz SiO₂", "what_changes": "the guest and the charge, and with them at times the shape or the kind of site", "about": "These values are gathered from the members' own records, and the series may have further members that aren't given here. A pair of members is compared in the methods that have both. The methods disagree on it if two put it in opposite orders, each by more than any stated margin, and it's otherwise too close to tell if one is within that margin. Signs are counted likewise. A percentage is null where the mean size is within the margin. Agreement between methods doesn't show that they're right.", "quantities": [{"quantity": "the O 1s shift of any O that is bonded to H, or else of the defect's own O, or else of the one whose bonds it changes most, or if our count of bonds finds none, of the one within 5.5 Å that has the largest initial-state shift, against its own site in the perfect crystal (or, if it's on none, the mean of the sites), in eV", "methods_and_checks": ["Each is a ΔSCF shift in VASP, with a whole core hole, on r²SCAN's structure in a cell of 144 sites, and is positive for a higher binding energy. A small v is a vacancy. This method missed its lab check: r²SCAN's shifts of hosts' atoms were a mean 56% off those measured for the same bonds at surfaces, at interfaces and in films, mostly too large at charged defects and too small at neutral ones, and its shifts of guests were 89% off. That of Si–H in silicon had the wrong sign, and no metal's line was checked."], "members": [{"member": "B_Si–P_Si(0)", "note": "The O is on or near a site of its own, 1.5 Å from the nearest part of the defect, and has 1 P at 1.46 Å. Another O's initial-state shift in r²SCAN is the other way, +0.89 eV against this one's -1.10.", "r²SCAN": -1.34, "HSE06": -1.34, "PBEsol": -1.29}, {"member": "C_Si–P_Si(+1)", "note": "The O is on or near a site of its own, 1.5 Å from the nearest part of the defect, and has 1 P at 1.47 Å. Another O's initial-state shift in r²SCAN is the other way, +2.88 eV against this one's -0.44.", "r²SCAN": -0.66, "HSE06": -0.67, "PBEsol": -0.63}, {"member": "Ga_Si–P_Si(0)", "note": "The O is on or near a site of its own, 1.5 Å from the nearest part of the defect, and has 1 P at 1.49 Å and 1 Ga at 1.90 Å. Another O's initial-state shift in r²SCAN is the other way, -0.97 eV against this one's +0.51.", "r²SCAN": 0.29, "HSE06": 0.31, "PBEsol": 0.28}, {"member": "Ge_Si–P_Si(+1)", "note": "The O is on or near a site of its own, 1.5 Å from the nearest part of the defect, and has 1 P at 1.53 Å and 1 Ge at 1.80 Å.", "r²SCAN": 2.15, "HSE06": 2.2, "PBEsol": 2.08}, {"member": "Hf_Si–P_Si(+1)", "note": "The O is on or near a site of its own, 1.5 Å from the nearest part of the defect, and has 1 P at 1.51 Å and 1 Hf at 2.00 Å.", "r²SCAN": 1.64, "HSE06": 1.7, "PBEsol": 1.61}, {"member": "Mg_Si–P_Si(-1)", "note": "The O is on or near a site of its own, 1.5 Å from the nearest part of the defect, and has 1 P at 1.47 Å and 1 Mg at 1.97 Å.", "r²SCAN": -1.17, "HSE06": -1.17, "PBEsol": -1.15}], "agreement": {"margin": 0.1, "all methods": {"on_each_member's_sign": {"agree": 6, "disagree": 0}, "on_each_pair's_order": {"agree": 15, "disagree": 0}}, "HSE06 against r²SCAN": {"on_each_member's_sign": {"agree": 6, "disagree": 0}, "on_each_pair's_order": {"agree": 15, "disagree": 0}, "mean_difference": 0.02, "mean_absolute_difference_as_percent_of_the_mean_size": 1.9, "mean_absolute_difference_in_changes_between_members_as_percent_of_their_mean_size": 1.9}, "PBEsol against r²SCAN": {"on_each_member's_sign": {"agree": 6, "disagree": 0}, "on_each_pair's_order": {"agree": 15, "disagree": 0}, "mean_difference": -0.00167, "mean_absolute_difference_as_percent_of_the_mean_size": 2.9, "mean_absolute_difference_in_changes_between_members_as_percent_of_their_mean_size": 3.0}}}]}